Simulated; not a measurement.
{"material": "R3m GeTe(11-20) on Fm-3m MgO(100)", "family": "junctions of semiconductors and insulators", "design": {"substrate": "MgO", "film": "GeTe", "fit": 1}, "method": "One abrupt interface between two stoichiometric slabs in vacuum, at 0 K, with the film strained to the substrate. Indices are on the axes of each space group's standard setting. Each crystal was relaxed beforehand in r²SCAN+rVV10 in VASP. The learned potential PET-MAD ranked its faces and endings, and with D3 chose the arrangement, and but for magnetic metals and some other magnets set the film's thinning and inner displacements and each slab's far face, which DFT holds as they are. r²SCAN+rVV10 in our DFT code (PAW, 480 eV, dipole correction) relaxed up to 6 Å on each side of the interface, and the same atoms of each slab alone, for up to three pairs of endings. The values are those of the pair with the highest work of separation less the cost of its two cuts, which is the potential's less what the bare slabs gain in DFT. Band edges are those of the unstrained bulk crystals in HSE06, plus any spin–orbit shift, lined up by the atoms' potentials in each slab's middle, and followed to the interface along any field there. The spin–orbit shifts of GeTe are HSE06's own, on that build. They're how far the whole zone's edges move, against the mean potential, when the coupling is turned on.", "check_against_measurements": {"summary": "The valence offsets were compared with published measurements on 103 pairs, whatever face was measured, and the conduction offsets on 40, many of them derived from measured gaps. They were 0.91 and 0.93 eV off (root mean square). Half of the valence offsets were within 0.38 eV, but 19 missed by over 1 eV, and the worst by 3.9 eV. Sorted afterwards, those with a face that is said to be made neutral by a partly filled plane, or with a warning of a field, did no better than predicting no change, and those with a gap of over 6 eV were about 1.2 eV off. The work and the dipole are unchecked. About a fifth of the library was added after this comparison: most of its magnets, ordered alloys and semimetals, every crystal of over 24 atoms, and those with Pr, Nd or a noble gas.", "properties": {"valence offset": {"bar": "missed, with a mean error in a change of 0.92 eV, against a bar of 0.35 and 1.76 for predicting no change", "least_change_taken_as_resolved": "0.95 eV"}, "conduction offset": {"bar": "missed, with a mean error in a change of 0.70 eV, against a bar of 0.35 and 1.42 for predicting no change", "least_change_taken_as_resolved": "0.95 eV"}}}, "known_limit": "Our DFT code often warns that a k-mesh, which is shifted off Γ, lacks the crystal's symmetry. For 107 bulk crystals with that warning, the HSE06 gaps were within 0.1 eV of VASP's. Its effect on the slabs is untested.", "warnings": ["Nothing tests how far the two crystals would react in time, or whether this interface could be grown. Other faces, endings or oxygen contents can give very different values."], "caution": "Some of these results are doubtful; see the notes after them.", "substrate": {"formula": "MgO", "space_group": "Fm-3m", "lattice_lengths_A": [4.185, 4.185, 4.185], "face": "(100)", "cells_in_the_ending": 1, "outer_planes_before_relaxing": "MgO, MgO at 2.1 Å", "on_the_relaxed_bare_face": "each element's outermost atom lies at a depth of 0.0 Å for O and 0.0 Å for Mg", "hse06_gap_eV": 6.69, "r2scan_rvv10_gap_without_spin_orbit_coupling_eV": 5.78, "spin_orbit_coupling_included": false, "bare_ionisation_energy_eV": 6.3, "bare_electron_affinity_eV": -0.39}, "film": {"formula": "GeTe", "space_group": "R3m", "lattice_lengths_A": [4.177, 4.177, 10.751], "face": "(11-20)", "cells_in_the_ending": 1, "outer_planes_before_relaxing": "GeTe, GeTe at 2.1 Å", "on_the_relaxed_bare_face": "each element's outermost atom lies at a depth of 0.0 Å for Te and 0.3 Å for Ge", "note": "The lattice lengths are the unstrained crystal's, and the bare levels the strained film's.", "hse06_gap_eV": 0.6, "r2scan_rvv10_gap_without_spin_orbit_coupling_eV": 0.55, "spin_orbit_coupling_included": true, "bare_ionisation_energy_eV": 4.65, "bare_electron_affinity_eV": 4.05}, "fit": "2 cells of GeTe(11-20) on 6 of MgO(100), with [2-201] along [011], in 52.5 Å² and 152 atoms; the film is strained by +3.9% and −2.5% in the plane and −1.3% along its normal", "values": {"valence_offset_eV": 1.79, "conduction_offset_eV": -4.31, "work_of_separation_J_per_m2": 0.36, "shortest_distance_across_A": 3.2, "interface_dipole_eV": 0.14, "alignment": "straddling (type I), with the lower conduction edge in GeTe and the higher valence edge in GeTe"}, "standard_errors": {}, "definitions": {"valence_offset_eV": "The film's valence edge less the substrate's.", "conduction_offset_eV": "The film's conduction edge less the substrate's.", "work_of_separation_J_per_m2": "The energy to part the interface into two relaxed slabs, with the film still strained.", "shortest_distance_across_A": "The shortest distance between an atom of the substrate and one of the film.", "interface_dipole_eV": "How far joining raises the film's levels against the substrate's, from where a common vacuum level puts them."}, "search": ["the learned potential PET-MAD, with D3's dispersion, relaxed 32 placings, and has a work of separation of 0.57 J/m² for this one", "MgO ends, before relaxing and in one cell of its face, in MgO, MgO at 2.1 Å", "GeTe ends, before relaxing and in one cell of its face, in GeTe, GeTe at 2.1 Å"], "other_endings": [], "bonding": "shortest distance across 3.20 Å (Te–Mg, the film's atom first); contacts within 1.17 times their covalent radii and 0.7 Å of both atoms' shortest: Te–Mg 3.8 per nm² at 3.20 Å", "structure": {"cell_A": [[5.918, 0.0, 0.0], [0.0, 8.877, 0.0], [0.0, 0.0, 53.76]], "symbols": "Mg O Mg O Mg O Mg O Mg O Mg O Mg O Mg O Mg O Mg O Mg O Mg O Mg O Mg O Mg O Mg O Mg O Mg O Mg O Mg O Mg O Mg O Mg O Mg O Mg O Mg O Mg O Mg O Mg O Mg O Mg O Mg O Mg O Mg O Mg O Mg O Mg O Mg O Mg O Mg O Mg O Mg O Mg O Mg O Mg O Mg O Mg O Mg O Mg O Mg O Mg O Mg O Mg O Mg O Ge Te Ge Te Ge Te Ge Te Ge Te Ge Te Ge Te Ge Te Ge Te Ge Te Ge Te Ge Te Ge Te Ge Te Ge Te Ge Te Ge Te Ge Te Ge Te Ge Te Ge Te Ge Te", "substrate_atoms": 108, "positions_from_the_learned_potential_A": [[5.92, 8.88, 6.64], [1.48, 1.48, 6.63], [1.48, 1.48, 8.73], [5.92, 8.88, 8.75], [2.96, 2.96, 10.83], [1.48, 1.48, 10.84], [1.48, 1.48, 12.93], [0.0, 2.96, 12.93], [0.0, 0.0, 15.02], [1.48, 1.48, 15.02], [1.48, 1.48, 17.11], [2.96, 0.0, 17.11], [0.0, 8.88, 19.22], [1.48, 1.48, 19.18], [1.48, 1.49, 21.31], [0.0, 8.88, 21.26], [0.0, 0.0, 23.36], [1.48, 1.47, 23.37], [5.92, 2.96, 6.64], [1.48, 4.44, 6.63], [1.48, 4.44, 8.73], [5.92, 2.96, 8.75], [2.96, 5.92, 10.83], [1.48, 4.44, 10.84], [1.48, 4.44, 12.93], [0.0, 5.92, 12.93], [0.0, 2.96, 15.02], [1.48, 4.44, 15.02], [1.48, 4.44, 17.11], [2.96, 2.96, 17.11], [0.0, 2.96, 19.22], [1.48, 4.44, 19.18], [1.49, 4.44, 21.33], [0.0, 2.96, 21.28], [5.91, 2.96, 23.42], [1.48, 4.44, 23.41], [5.92, 5.92, 6.64], [1.48, 7.4, 6.63], [1.48, 7.4, 8.73], [5.92, 5.92, 8.75], [2.96, 8.88, 10.83], [1.48, 7.4, 10.84], [1.48, 7.4, 12.93], [0.0, 8.88, 12.93], [0.0, 5.92, 15.02], [1.48, 7.4, 15.02], [1.48, 7.4, 17.11], [2.96, 5.92, 17.11], [0.0, 5.92, 19.22], [1.48, 7.4, 19.18], [1.48, 7.39, 21.31], [0.0, 5.91, 21.28], [5.91, 5.92, 23.41], [1.47, 7.41, 23.37], [2.96, 8.88, 6.64], [4.44, 1.48, 6.63], [4.44, 1.48, 8.73], [2.96, 8.88, 8.75], [5.92, 2.96, 10.83], [4.44, 1.48, 10.84], [4.44, 1.48, 12.93], [2.96, 2.96, 12.93], [2.96, 0.0, 15.02], [4.44, 1.48, 15.02], [4.44, 1.48, 17.11], [5.92, 8.88, 17.11], [2.96, 8.88, 19.22], [4.44, 1.48, 19.18], [4.44, 1.48, 21.31], [2.96, 0.0, 21.27], [2.97, 0.0, 23.39], [4.45, 1.47, 23.36], [2.96, 2.96, 6.64], [4.44, 4.44, 6.63], [4.44, 4.44, 8.73], [2.96, 2.96, 8.75], [5.92, 5.92, 10.83], [4.44, 4.44, 10.84], [4.44, 4.44, 12.93], [2.96, 5.92, 12.93], [2.96, 2.96, 15.02], [4.44, 4.44, 15.02], [4.44, 4.44, 17.11], [5.92, 2.96, 17.11], [2.96, 2.96, 19.22], [4.44, 4.44, 19.18], [4.44, 4.44, 21.33], [2.96, 2.96, 21.28], [2.96, 2.95, 23.46], [4.45, 4.44, 23.4], [2.96, 5.92, 6.64], [4.44, 7.4, 6.63], [4.44, 7.4, 8.73], [2.96, 5.92, 8.75], [5.92, 8.88, 10.83], [4.44, 7.4, 10.84], [4.44, 7.4, 12.93], [2.96, 8.88, 12.93], [2.96, 5.92, 15.02], [4.44, 7.4, 15.02], [4.44, 7.4, 17.11], [5.92, 5.92, 17.11], [2.96, 5.91, 19.22], [4.44, 7.4, 19.18], [4.44, 7.39, 21.31], [2.96, 5.92, 21.28], [2.96, 5.92, 23.47], [4.45, 7.41, 23.36], [0.38, 2.34, 46.8], [3.05, 2.31, 47.13], [3.18, 0.27, 45.26], [0.13, 0.06, 45.04], [0.37, 2.59, 42.84], [3.11, 2.32, 42.93], [3.23, 0.46, 40.87], [0.15, 0.13, 40.87], [0.27, 2.68, 38.81], [3.11, 2.35, 38.81], [3.23, 0.46, 36.75], [0.15, 0.13, 36.75], [0.27, 2.68, 34.69], [3.11, 2.35, 34.69], [3.23, 0.46, 32.62], [0.15, 0.13, 32.63], [0.34, 2.57, 30.69], [3.1, 2.3, 30.55], [3.2, 0.29, 28.33], [0.12, 0.08, 28.34], [0.39, 2.45, 26.63], [3.06, 2.42, 26.53], [0.38, 6.77, 46.8], [3.05, 6.75, 47.13], [3.18, 4.71, 45.26], [0.13, 4.5, 45.04], [0.37, 7.03, 42.84], [3.11, 6.76, 42.93], [3.23, 4.9, 40.87], [0.15, 4.57, 40.87], [0.27, 7.12, 38.81], [3.11, 6.79, 38.81], [3.23, 4.9, 36.75], [0.15, 4.57, 36.75], [0.27, 7.12, 34.69], [3.11, 6.79, 34.69], [3.23, 4.9, 32.62], [0.15, 4.57, 32.63], [0.36, 7.04, 30.65], [3.1, 6.8, 30.57], [3.18, 4.69, 28.41], [0.11, 4.52, 28.45], [0.39, 6.74, 26.65], [3.05, 6.67, 26.51]], "relaxed_positions_A": [[5.92, 8.88, 6.64], [1.48, 1.48, 6.63], [1.48, 1.48, 8.73], [5.92, 8.88, 8.75], [2.96, 2.96, 10.83], [1.48, 1.48, 10.84], [1.48, 1.48, 12.93], [0.0, 2.96, 12.93], [0.0, 0.0, 15.02], [1.48, 1.48, 15.02], [1.48, 1.48, 17.11], [2.96, 0.0, 17.11], [-0.0, 8.88, 19.21], [1.48, 1.48, 19.21], [1.47, 1.48, 21.31], [-0.0, 8.87, 21.3], [-0.01, 0.0, 23.38], [1.46, 1.47, 23.43], [5.92, 2.96, 6.64], [1.48, 4.44, 6.63], [1.48, 4.44, 8.73], [5.92, 2.96, 8.75], [2.96, 5.92, 10.83], [1.48, 4.44, 10.84], [1.48, 4.44, 12.93], [0.0, 5.92, 12.93], [0.0, 2.96, 15.02], [1.48, 4.44, 15.02], [1.48, 4.44, 17.11], [2.96, 2.96, 17.11], [-0.0, 2.96, 19.21], [1.48, 4.44, 19.21], [1.48, 4.44, 21.32], [-0.0, 2.96, 21.31], [5.9, 2.96, 23.4], [1.46, 4.43, 23.45], [5.92, 5.92, 6.64], [1.48, 7.4, 6.63], [1.48, 7.4, 8.73], [5.92, 5.92, 8.75], [2.96, 8.88, 10.83], [1.48, 7.4, 10.84], [1.48, 7.4, 12.93], [0.0, 8.88, 12.93], [0.0, 5.92, 15.02], [1.48, 7.4, 15.02], [1.48, 7.4, 17.11], [2.96, 5.92, 17.11], [-0.0, 5.92, 19.21], [1.48, 7.4, 19.21], [1.47, 7.39, 21.32], [-0.0, 5.92, 21.31], [5.9, 5.91, 23.4], [1.46, 7.4, 23.45], [2.96, 8.88, 6.64], [4.44, 1.48, 6.63], [4.44, 1.48, 8.73], [2.96, 8.88, 8.75], [5.92, 2.96, 10.83], [4.44, 1.48, 10.84], [4.44, 1.48, 12.93], [2.96, 2.96, 12.93], [2.96, 0.0, 15.02], [4.44, 1.48, 15.02], [4.44, 1.48, 17.11], [5.92, 8.88, 17.11], [2.95, 8.88, 19.21], [4.43, 1.48, 19.21], [4.43, 1.48, 21.31], [2.95, -0.0, 21.31], [2.96, 0.0, 23.4], [4.44, 1.47, 23.4], [2.96, 2.96, 6.64], [4.44, 4.44, 6.63], [4.44, 4.44, 8.73], [2.96, 2.96, 8.75], [5.92, 5.92, 10.83], [4.44, 4.44, 10.84], [4.44, 4.44, 12.93], [2.96, 5.92, 12.93], [2.96, 2.96, 15.02], [4.44, 4.44, 15.02], [4.44, 4.44, 17.11], [5.92, 2.96, 17.11], [2.95, 2.96, 19.21], [4.43, 4.44, 19.21], [4.43, 4.44, 21.32], [2.95, 2.96, 21.31], [2.95, 2.96, 23.42], [4.43, 4.43, 23.43], [2.96, 5.92, 6.64], [4.44, 7.4, 6.63], [4.44, 7.4, 8.73], [2.96, 5.92, 8.75], [5.92, 8.88, 10.83], [4.44, 7.4, 10.84], [4.44, 7.4, 12.93], [2.96, 8.88, 12.93], [2.96, 5.92, 15.02], [4.44, 7.4, 15.02], [4.44, 7.4, 17.11], [5.92, 5.92, 17.11], [2.95, 5.92, 19.21], [4.43, 7.4, 19.21], [4.43, 7.4, 21.32], [2.95, 5.92, 21.32], [2.96, 5.91, 23.44], [4.44, 7.41, 23.41], [0.4, 2.38, 46.81], [3.08, 2.36, 47.14], [3.21, 0.31, 45.27], [0.16, 0.11, 45.05], [0.4, 2.64, 42.85], [3.14, 2.37, 42.94], [3.26, 0.5, 40.88], [0.18, 0.18, 40.88], [0.3, 2.72, 38.82], [3.14, 2.4, 38.82], [3.26, 0.5, 36.76], [0.18, 0.18, 36.76], [0.3, 2.72, 34.7], [3.14, 2.4, 34.7], [3.26, 0.5, 32.64], [0.18, 0.18, 32.64], [0.39, 2.65, 30.66], [3.15, 2.34, 30.57], [3.3, 0.32, 28.39], [0.24, 0.08, 28.36], [0.57, 2.39, 26.61], [3.21, 2.39, 26.56], [0.4, 6.82, 46.81], [3.08, 6.8, 47.14], [3.21, 4.75, 45.27], [0.16, 4.54, 45.05], [0.4, 7.08, 42.85], [3.14, 6.8, 42.94], [3.26, 4.94, 40.88], [0.18, 4.61, 40.88], [0.3, 7.16, 38.82], [3.14, 6.83, 38.82], [3.26, 4.94, 36.76], [0.18, 4.61, 36.76], [0.3, 7.16, 34.7], [3.14, 6.83, 34.7], [3.26, 4.94, 32.64], [0.18, 4.61, 32.64], [0.41, 7.09, 30.65], [3.14, 6.81, 30.58], [3.29, 4.72, 28.4], [0.23, 4.51, 28.44], [0.59, 6.76, 26.58], [3.21, 6.72, 26.53]], "largest_force_eV_per_A": 0.054}, "notes_on_the_results": {"warnings": ["The comparison with measurements had no search of the whole zone, and took every spin–orbit shift from r²SCAN, so it doesn't test how the edges of GeTe are found here."]}, "run_times": ["structure search with the learned potential PET-MAD and D3 (152 atoms): 140 s on 16 vCPUs (Intel Xeon).", "r²SCAN+rVV10 potentials and edges of a bulk crystal in our DFT code, 2 runs (2 atoms): 6 to 11 s each on 16 vCPUs (AMD EPYC, Intel Xeon).", "HSE06 band edges of a bulk crystal in our DFT code, 2 runs (2 atoms): 4 to 11 s each on 16 vCPUs (AMD EPYC).", "r²SCAN+rVV10 relaxation of a slab in our DFT code, 3 runs (44 to 152 atoms): 39 to 911 s each on 16 vCPUs (AMD EPYC, Intel Xeon).", "r²SCAN+rVV10 single point of a slab in our DFT code, 3 runs (44 to 152 atoms): 55 to 396 s each on 16 vCPUs (AMD EPYC).", "HSE06 band edges of MgO, at listed points and over the zone, in our DFT code (2 atoms): 10 s on 16 vCPUs (Intel Xeon).", "HSE06 band edges of GeTe, at listed points and over the zone, in our DFT code (2 atoms): 11 s on 16 vCPUs (AMD EPYC).", "HSE06 band edges of GeTe over the zone, without and with spin–orbit coupling, each started from r²SCAN, in our DFT code (2 atoms): 110 s on 16 vCPUs (Intel Xeon)."]}